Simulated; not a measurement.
{"material": "R-3m CsICl₂(01-12) on P2₁2₁2₁ BaGeO₃(001)", "family": "junctions of semiconductors and insulators", "design": {"substrate": "BaGeO3", "film": "CsICl2", "fit": 1}, "method": "One abrupt interface between two stoichiometric slabs in vacuum, at 0 K, with the film strained to the substrate. Indices are on the axes of each space group's standard setting. Each crystal was relaxed beforehand in r²SCAN+rVV10 in VASP. The learned potential PET-MAD ranked its faces and endings, and with D3 chose the arrangement, and but for magnetic metals and some other magnets set the film's thinning and inner displacements and each slab's far face, which DFT holds as they are. r²SCAN+rVV10 in our DFT code (PAW, 480 eV, dipole correction) relaxed up to 6 Å on each side of the interface, and the same atoms of each slab alone, for up to three pairs of endings. The values are those of the pair with the highest work of separation less the cost of its two cuts, which is the potential's less what the bare slabs gain in DFT. Band edges are those of the unstrained bulk crystals in HSE06, plus any spin–orbit shift from r²SCAN in VASP, lined up by the atoms' potentials in each slab's middle, and followed to the interface along any field there.", "check_against_measurements": {"summary": "The valence offsets were compared with published measurements on 103 pairs, whatever face was measured, and the conduction offsets on 40, many of them derived from measured gaps. They were 0.91 and 0.93 eV off (root mean square). Half of the valence offsets were within 0.38 eV, but 19 missed by over 1 eV, and the worst by 3.9 eV. Sorted afterwards, those with a face that is said to be made neutral by a partly filled plane, or with a warning of a field, did no better than predicting no change, and those with a gap of over 6 eV were about 1.2 eV off. The work and the dipole are unchecked. About a fifth of the library was added after this comparison: most of its magnets, ordered alloys and semimetals, every crystal of over 24 atoms, and those with Pr, Nd or a noble gas.", "properties": {"valence offset": {"bar": "missed, with a mean error in a change of 0.92 eV, against a bar of 0.35 and 1.76 for predicting no change", "least_change_taken_as_resolved": "0.95 eV"}, "conduction offset": {"bar": "missed, with a mean error in a change of 0.70 eV, against a bar of 0.35 and 1.42 for predicting no change", "least_change_taken_as_resolved": "0.95 eV"}}}, "warnings": ["Nothing tests how far the two crystals would react in time, or whether this interface could be grown. Other faces, endings or oxygen contents can give very different values."], "substrate": {"formula": "BaGeO3", "space_group": "P2_12_12_1", "lattice_lengths_A": [4.594, 5.7, 12.793], "face": "(001)", "cells_in_the_ending": 1, "outer_planes_before_relaxing": "O, Ba at 0.5 Å, GeO at 1.2 Å, O at 1.6 Å", "on_the_relaxed_bare_face": "each element's outermost atom lies at a depth of 0.0 Å for O, 0.4 Å for Ba and 1.1 Å for Ge", "hse06_gap_eV": 5.51, "r2scan_rvv10_gap_without_spin_orbit_coupling_eV": 4.32, "spin_orbit_coupling_included": true, "bare_ionisation_energy_eV": 6.62, "bare_electron_affinity_eV": 1.11}, "film": {"formula": "CsICl2", "space_group": "R-3m", "lattice_lengths_A": [6.236, 6.236, 12.248], "face": "(01-12)", "cells_in_the_ending": 1, "outer_planes_before_relaxing": "Cl, CsI at 1.7 Å", "on_the_relaxed_bare_face": "each element's outermost atom lies at a depth of 0.0 Å for Cl, 1.6 Å for I and 1.8 Å for Cs", "note": "The lattice lengths are the unstrained crystal's, and the bare levels the strained film's.", "hse06_gap_eV": 3.21, "r2scan_rvv10_gap_without_spin_orbit_coupling_eV": 2.47, "spin_orbit_coupling_included": true, "bare_ionisation_energy_eV": 6.84, "bare_electron_affinity_eV": 3.63}, "fit": "3 cells of CsICl₂(01-12) on 4 of BaGeO₃(001), with [01-1-1] along [010], in 104.7 Å² and 180 atoms; the film is strained by +4.7% and −1.8% in the plane and −1.1% along its normal", "values": {"valence_offset_eV": 0.71, "conduction_offset_eV": -1.59, "work_of_separation_J_per_m2": 0.31, "shortest_distance_across_A": 3.0, "interface_dipole_eV": 0.93, "alignment": "straddling (type I), with the lower conduction edge in CsICl₂ and the higher valence edge in CsICl₂"}, "standard_errors": {}, "definitions": {"valence_offset_eV": "The film's valence edge less the substrate's.", "conduction_offset_eV": "The film's conduction edge less the substrate's.", "work_of_separation_J_per_m2": "The energy to part the interface into two relaxed slabs, with the film still strained.", "shortest_distance_across_A": "The shortest distance between an atom of the substrate and one of the film.", "interface_dipole_eV": "How far joining raises the film's levels against the substrate's, from where a common vacuum level puts them."}, "search": ["the learned potential PET-MAD, with D3's dispersion, relaxed 32 placings, and has a work of separation of 0.35 J/m² for this one", "BaGeO₃ ends, before relaxing and in one cell of its face, in O, Ba at 0.5 Å, GeO at 1.2 Å, O at 1.6 Å", "CsICl₂ ends, before relaxing and in one cell of its face, in Cl, CsI at 1.7 Å"], "other_endings": [], "bonding": "shortest distance across 3.00 Å (Cl–O, the film's atom first); contacts within 1.17 times their covalent radii and 0.7 Å of both atoms' shortest: Cs–O 1.9 per nm² at 3.13–3.15 Å, Cl–Ba 2.9 per nm² at 3.17–3.37 Å, I–Ba 1.0 per nm² at 3.82 Å, Cs–Ba 1.0 per nm² at 4.83 Å", "structure": {"cell_A": [[0.0, 5.7, 0.0], [-18.375, 0.0, 0.0], [0.0, 0.0, 51.84]], "symbols": "O Ba O Ge O O Ge O Ba O O Ba O Ge O O Ge O Ba O O Ba O Ge O O Ge O Ba O O Ba O Ge O O Ge O Ba O O Ba O Ge O O Ge O Ba O O Ba O Ge O O Ge O Ba O O Ba O Ge O O Ge O Ba O O Ba O Ge O O Ge O Ba O O Ba O Ge O O Ge O Ba O O Ba O Ge O O Ge O Ba O O Ba O Ge O O Ge O Ba O O Ba O Ge O O Ge O Ba O Cl Cs I Cl Cl Cs I Cl Cl Cs I Cl Cl Cs I Cl Cl Cs I Cl Cl Cs I Cl Cl Cs I Cl Cl Cs I Cl Cl Cs I Cl Cl Cs I Cl Cl Cs I Cl Cl Cs I Cl Cl Cs I Cl Cl Cs I Cl Cl Cs I Cl", "substrate_atoms": 120, "positions_from_the_learned_potential_A": [[-12.7, 5.24, 6.75], [-10.48, 1.01, 7.15], [-12.71, 2.3, 7.68], [-13.0, 3.98, 7.86], [-10.2, 4.01, 8.2], [-12.5, 4.43, 9.56], [-10.72, 4.56, 9.83], [-10.43, 0.57, 9.92], [-12.78, 1.8, 10.64], [-10.38, 3.5, 11.14], [-12.61, 0.64, 13.01], [-10.23, 4.67, 13.49], [-12.59, 3.45, 14.14], [-12.29, 1.75, 14.29], [-10.51, 1.65, 14.61], [-12.81, 1.2, 15.93], [-10.0, 1.1, 16.25], [-10.29, 5.1, 16.4], [-12.52, 3.88, 17.05], [-10.31, 2.21, 17.53], [-12.62, 5.02, 19.4], [-10.47, 1.02, 19.95], [-12.7, 2.24, 20.61], [-13.0, 3.95, 20.7], [-10.19, 4.07, 21.1], [-12.53, 4.52, 22.34], [-10.75, 4.58, 22.76], [-10.46, 0.58, 22.88], [-12.87, 1.8, 23.43], [-10.53, 3.41, 23.99], [-8.11, 5.24, 6.75], [-5.88, 1.01, 7.15], [-8.11, 2.3, 7.68], [-8.4, 3.98, 7.86], [-5.61, 4.01, 8.2], [-7.91, 4.43, 9.56], [-6.13, 4.56, 9.83], [-5.83, 0.57, 9.92], [-8.19, 1.8, 10.64], [-5.78, 3.5, 11.14], [-8.02, 0.64, 13.01], [-5.63, 4.67, 13.49], [-7.99, 3.45, 14.14], [-7.7, 1.75, 14.29], [-5.92, 1.65, 14.61], [-8.21, 1.2, 15.93], [-5.4, 1.1, 16.25], [-5.69, 5.1, 16.4], [-7.93, 3.88, 17.05], [-5.72, 2.21, 17.53], [-8.1, 5.0, 19.46], [-5.92, 1.03, 19.95], [-8.14, 2.25, 20.67], [-8.41, 3.95, 20.79], [-5.63, 4.09, 21.07], [-7.88, 4.49, 22.42], [-6.09, 4.59, 22.77], [-5.81, 0.6, 22.85], [-8.22, 1.86, 23.5], [-5.7, 3.43, 23.97], [-3.52, 5.24, 6.75], [-1.29, 1.01, 7.15], [-3.52, 2.3, 7.68], [-3.81, 3.98, 7.86], [-1.01, 4.01, 8.2], [-3.31, 4.43, 9.56], [-1.53, 4.56, 9.83], [-1.24, 0.57, 9.92], [-3.6, 1.8, 10.64], [-1.19, 3.5, 11.14], [-3.42, 0.64, 13.01], [-1.04, 4.67, 13.49], [-3.4, 3.45, 14.14], [-3.11, 1.75, 14.29], [-1.32, 1.65, 14.61], [-3.62, 1.2, 15.93], [-0.81, 1.1, 16.25], [-1.1, 5.1, 16.4], [-3.34, 3.88, 17.05], [-1.13, 2.21, 17.53], [-3.56, 5.03, 19.4], [-1.33, 1.03, 19.88], [-3.57, 2.26, 20.61], [-3.87, 3.96, 20.72], [-1.04, 4.04, 20.88], [-3.29, 4.51, 22.32], [-1.48, 4.56, 22.58], [-1.18, 0.56, 22.6], [-3.52, 1.82, 23.41], [-1.14, 3.34, 23.73], [-17.3, 5.24, 6.75], [-15.07, 1.01, 7.15], [-17.3, 2.3, 7.68], [-17.59, 3.98, 7.86], [-14.79, 4.01, 8.2], [-17.09, 4.43, 9.56], [-15.32, 4.56, 9.83], [-15.02, 0.57, 9.92], [-17.38, 1.8, 10.64], [-14.97, 3.5, 11.14], [-17.21, 0.64, 13.01], [-14.82, 4.67, 13.49], [-17.18, 3.45, 14.14], [-16.89, 1.75, 14.29], [-15.1, 1.65, 14.61], [-17.4, 1.2, 15.93], [-14.59, 1.1, 16.25], [-14.88, 5.1, 16.4], [-17.12, 3.88, 17.05], [-14.91, 2.21, 17.53], [-17.28, 5.05, 19.35], [-15.06, 1.02, 19.88], [-17.31, 2.25, 20.52], [-17.63, 3.95, 20.62], [-14.79, 4.04, 20.91], [-17.12, 4.49, 22.25], [-15.32, 4.55, 22.57], [-15.05, 0.55, 22.63], [-17.37, 1.79, 23.29], [-15.06, 3.33, 23.74], [-14.22, 0.02, 45.09], [-17.28, 0.93, 43.27], [-14.22, 3.79, 43.48], [-14.22, 1.83, 41.76], [-17.29, 3.8, 40.98], [-14.22, 4.69, 39.32], [-17.29, 1.84, 39.32], [-17.28, 5.56, 37.68], [-14.24, 1.85, 36.95], [-17.29, 2.73, 35.32], [-14.22, 5.58, 35.32], [-14.21, 3.6, 33.68], [-17.3, 5.59, 32.95], [-14.22, 0.77, 31.31], [-17.29, 3.62, 31.31], [-17.29, 1.66, 29.62], [-14.18, 3.81, 28.91], [-17.28, 4.47, 27.42], [-14.18, 1.82, 27.27], [-14.2, 5.52, 25.71], [-8.09, 0.02, 45.09], [-11.16, 0.93, 43.27], [-8.1, 3.79, 43.48], [-8.09, 1.83, 41.76], [-11.16, 3.8, 40.98], [-8.1, 4.69, 39.32], [-11.16, 1.84, 39.32], [-11.15, 5.56, 37.68], [-8.11, 1.85, 36.95], [-11.16, 2.73, 35.32], [-8.1, 5.58, 35.32], [-8.09, 3.6, 33.68], [-11.17, 5.59, 32.95], [-8.1, 0.77, 31.31], [-11.16, 3.62, 31.31], [-11.16, 1.66, 29.63], [-8.1, 3.6, 28.87], [-11.1, 4.33, 27.1], [-8.1, 1.61, 27.29], [-8.11, 5.3, 25.69], [-1.97, 0.02, 45.09], [-5.03, 0.93, 43.27], [-1.97, 3.79, 43.48], [-1.97, 1.83, 41.76], [-5.04, 3.8, 40.98], [-1.97, 4.69, 39.32], [-5.04, 1.84, 39.32], [-5.03, 5.56, 37.68], [-1.99, 1.85, 36.95], [-5.04, 2.73, 35.32], [-1.97, 5.58, 35.32], [-1.96, 3.6, 33.68], [-5.05, 5.59, 32.95], [-1.97, 0.77, 31.31], [-5.04, 3.62, 31.31], [-5.03, 1.66, 29.63], [-2.01, 3.86, 28.9], [-5.1, 4.33, 27.08], [-2.01, 1.87, 27.26], [-2.02, 5.58, 25.69]], "relaxed_positions_A": [[-12.7, 5.24, 6.75], [-10.48, 1.01, 7.15], [-12.71, 2.3, 7.68], [-13.0, 3.98, 7.86], [-10.2, 4.01, 8.2], [-12.5, 4.43, 9.56], [-10.72, 4.56, 9.83], [-10.43, 0.57, 9.92], [-12.78, 1.8, 10.64], [-10.38, 3.5, 11.14], [-12.61, 0.64, 13.01], [-10.23, 4.67, 13.49], [-12.59, 3.45, 14.14], [-12.29, 1.75, 14.29], [-10.51, 1.65, 14.61], [-12.81, 1.2, 15.93], [-10.0, 1.1, 16.25], [-10.29, 5.1, 16.4], [-12.52, 3.88, 17.05], [-10.31, 2.21, 17.53], [-12.63, 5.02, 19.42], [-10.47, 1.01, 19.92], [-12.69, 2.24, 20.62], [-12.99, 3.94, 20.7], [-10.19, 4.07, 21.13], [-12.53, 4.51, 22.35], [-10.76, 4.58, 22.78], [-10.47, 0.58, 22.9], [-12.87, 1.8, 23.39], [-10.53, 3.43, 24.02], [-8.11, 5.24, 6.75], [-5.88, 1.01, 7.15], [-8.11, 2.3, 7.68], [-8.4, 3.98, 7.86], [-5.61, 4.01, 8.2], [-7.91, 4.43, 9.56], [-6.13, 4.56, 9.83], [-5.83, 0.57, 9.92], [-8.19, 1.8, 10.64], [-5.78, 3.5, 11.14], [-8.02, 0.64, 13.01], [-5.63, 4.67, 13.49], [-7.99, 3.45, 14.14], [-7.7, 1.75, 14.29], [-5.92, 1.65, 14.61], [-8.21, 1.2, 15.93], [-5.4, 1.1, 16.25], [-5.69, 5.1, 16.4], [-7.93, 3.88, 17.05], [-5.72, 2.21, 17.53], [-8.11, 5.01, 19.48], [-5.91, 1.02, 19.93], [-8.13, 2.25, 20.68], [-8.41, 3.95, 20.8], [-5.62, 4.08, 21.1], [-7.88, 4.49, 22.44], [-6.08, 4.6, 22.78], [-5.81, 0.6, 22.88], [-8.21, 1.85, 23.45], [-5.71, 3.45, 24.0], [-3.52, 5.24, 6.75], [-1.29, 1.01, 7.15], [-3.52, 2.3, 7.68], [-3.81, 3.98, 7.86], [-1.01, 4.01, 8.2], [-3.31, 4.43, 9.56], [-1.53, 4.56, 9.83], [-1.24, 0.57, 9.92], [-3.6, 1.8, 10.64], [-1.19, 3.5, 11.14], [-3.42, 0.64, 13.01], [-1.04, 4.67, 13.49], [-3.4, 3.45, 14.14], [-3.11, 1.75, 14.29], [-1.32, 1.65, 14.61], [-3.62, 1.2, 15.93], [-0.81, 1.1, 16.25], [-1.1, 5.1, 16.4], [-3.34, 3.88, 17.05], [-1.13, 2.21, 17.53], [-3.57, 5.03, 19.42], [-1.33, 1.02, 19.85], [-3.57, 2.25, 20.62], [-3.87, 3.95, 20.73], [-1.04, 4.02, 20.9], [-3.28, 4.5, 22.34], [-1.48, 4.56, 22.59], [-1.19, 0.56, 22.61], [-3.51, 1.8, 23.37], [-1.13, 3.37, 23.76], [-17.3, 5.24, 6.75], [-15.07, 1.01, 7.15], [-17.3, 2.3, 7.68], [-17.59, 3.98, 7.86], [-14.79, 4.01, 8.2], [-17.09, 4.43, 9.56], [-15.32, 4.56, 9.83], [-15.02, 0.57, 9.92], [-17.38, 1.8, 10.64], [-14.97, 3.5, 11.14], [-17.21, 0.64, 13.01], [-14.82, 4.67, 13.49], [-17.18, 3.45, 14.14], [-16.89, 1.75, 14.29], [-15.1, 1.65, 14.61], [-17.4, 1.2, 15.93], [-14.59, 1.1, 16.25], [-14.88, 5.1, 16.4], [-17.12, 3.88, 17.05], [-14.91, 2.21, 17.53], [-17.29, 5.06, 19.36], [-15.06, 1.01, 19.86], [-17.31, 2.25, 20.52], [-17.64, 3.94, 20.62], [-14.79, 4.03, 20.93], [-17.12, 4.49, 22.25], [-15.33, 4.55, 22.58], [-15.05, 0.56, 22.64], [-17.37, 1.79, 23.26], [-15.08, 3.36, 23.78], [-14.22, 0.06, 44.98], [-17.29, 0.97, 43.17], [-14.22, 3.83, 43.37], [-14.22, 1.87, 41.65], [-17.29, 3.84, 40.87], [-14.23, 4.73, 39.21], [-17.29, 1.88, 39.21], [-17.28, 5.61, 37.57], [-14.24, 1.89, 36.84], [-17.29, 2.77, 35.21], [-14.23, 5.62, 35.21], [-14.22, 3.65, 33.57], [-17.3, 5.63, 32.84], [-14.23, 0.81, 31.2], [-17.29, 3.66, 31.2], [-17.29, 1.7, 29.54], [-14.21, 3.8, 28.88], [-17.28, 4.48, 27.26], [-14.19, 1.79, 27.24], [-14.19, 5.5, 25.68], [-8.1, 0.06, 44.98], [-11.16, 0.97, 43.17], [-8.1, 3.83, 43.37], [-8.1, 1.87, 41.65], [-11.17, 3.84, 40.87], [-8.1, 4.73, 39.21], [-11.16, 1.88, 39.21], [-11.15, 5.61, 37.57], [-8.11, 1.89, 36.84], [-11.16, 2.77, 35.21], [-8.1, 5.62, 35.21], [-8.09, 3.65, 33.57], [-11.18, 5.63, 32.84], [-8.1, 0.81, 31.2], [-11.16, 3.66, 31.2], [-11.16, 1.69, 29.57], [-8.09, 3.62, 28.84], [-11.11, 4.3, 26.99], [-8.1, 1.61, 27.26], [-8.11, 5.3, 25.68], [-1.97, 0.06, 44.98], [-5.04, 0.97, 43.17], [-1.97, 3.83, 43.37], [-1.97, 1.87, 41.65], [-5.04, 3.84, 40.87], [-1.98, 4.73, 39.21], [-5.04, 1.88, 39.21], [-5.03, 5.61, 37.57], [-1.99, 1.89, 36.84], [-5.04, 2.77, 35.21], [-1.98, 5.62, 35.21], [-1.97, 3.65, 33.57], [-5.05, 5.63, 32.84], [-1.98, 0.81, 31.2], [-5.04, 3.66, 31.2], [-5.03, 1.69, 29.56], [-1.99, 3.84, 28.87], [-5.1, 4.32, 26.95], [-2.02, 1.84, 27.23], [-2.01, 5.55, 25.67]], "largest_force_eV_per_A": 0.06}, "run_times": ["structure search with the learned potential PET-MAD and D3 (180 atoms): 470 s on 16 vCPUs (AMD EPYC).", "r²SCAN+rVV10 potentials and edges of a bulk crystal in our DFT code, 2 runs (4 to 20 atoms): 6 to 19 s each on 16 vCPUs (AMD EPYC, Intel Xeon).", "HSE06 band edges of a bulk crystal in our DFT code (20 atoms): 12 s on 60 vCPUs (AMD EPYC).", "HSE06 band edges of a bulk crystal in our DFT code (4 atoms): 6 s on 16 vCPUs (AMD EPYC).", "r²SCAN+rVV10 relaxation of a slab in our DFT code, 3 runs (60 to 180 atoms): 185 to 1,650 s each on 16 vCPUs (Intel Xeon).", "r²SCAN+rVV10 single point of a slab in our DFT code, 3 runs (60 to 180 atoms): 71 to 404 s each on 16 vCPUs (Intel Xeon)."]}